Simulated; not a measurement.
{"kind": "a ferroelectric domain wall in a random alloy", "material": "Al₀.₅₇₄Ca₀.₂₁₃Si₀.₂₁₃N", "phase": "wurtzite (P6₃mc), whose non-polar parent has flat hexagonal layers. That phase is assumed, and needn't be the stable one, nor switch in practice", "condition": "on its own relaxed lattice", "wall": "180° wall on (10-10), the zigzag inversion boundary IDB*", "method": "Plane-wave PAW DFT at 0 K, with no applied field and no zero-point energy, in the DFT code, whose builds are named with the runs below. The main method is r²SCAN+rVV10, on whose forces the structures were relaxed. The periodic cell has 216 sites and two walls, and is 25 Å long. The learned potential PET-MAD proposed some starts and steps.", "no_result": "On relaxing in r²SCAN+rVV10, even a single domain didn't stay polar throughout. In its two polarities, 1 and 0 of its 54 rows went nearly halfway to reversing, or further.", "run_times": ["r²SCAN+rVV10 relaxation of the unit cell, with starts or steps proposed by the learned potential PET-MAD, and its Berry phases (4 atoms): 26 s on 8 vCPUs (AMD EPYC).", "r²SCAN+rVV10 relaxations and elastic bands of a clean wall in the DFT code, with starts or steps proposed by the learned potential PET-MAD (36 atoms): 259 s on 8 vCPUs (AMD EPYC).", "r²SCAN+rVV10 single points, with a search for lower electronic states (36 atoms): 39 s on 8 vCPUs (AMD EPYC).", "r²SCAN+rVV10 relaxations of the alloy's two single domains, in the DFT code, with starts or steps proposed by the learned potential PET-MAD (216 atoms): 657 s on 16 vCPUs (Intel Xeon Platinum 8488C)."]}